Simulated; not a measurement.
{"formula": "Ba3NdInS6", "space_group": "R-3c", "property": "effective masses", "method": {"name": "r²SCAN+rVV10 without spin–orbit coupling or phonons, as the bare bands' conductivity masses, averaged over each edge's carriers at 300 K", "program": "Our DFT code and BoltzTraP2 26.3.1", "known_error": "We have no test with 4f electrons in the core, and in our tests against HSE06 with spin–orbit coupling, r²SCAN's mean masses were 8% off for the electrons of 12 semiconductors and 13% off for the holes of nine, which were mostly too light."}, "notes": ["A carrier's mass is the harmonic mean over directions.", "The distance to the next band is the least at one k-point, among the states within 0.1 eV of the edge.", "Spin–orbit coupling on its heavy atoms can change the masses markedly.", "Real 4f levels, which are left out, can lie within the gap, and then take the place of a band edge.", "Coordinates of k are in the reciprocal axes of the conventional cell.", "The remaining notes are on the crystal's structure and ground state.", "Nd is calculated as trivalent, with its 4f electrons held in the core, so their moment and levels are left out. Its PAW file is pslibrary's, regenerated with an added f projector that was set by agreement with VASP.", "The gap in r²SCAN+rVV10 is usually too narrow, but the 4f levels that are left out, above all Pr's and Tb's, can really lie inside a wide gap, and make the real one narrower still."], "values": {"electron_mass_mₑ": 0.6, "electron_masses_by_direction_mₑ": {"in the ab plane": 0.82, "along c": 0.38}, "electron_density_of_states_mass_mₑ": 0.56, "effective_density_of_conduction_states_at_300_K_per_cm3": 1.1e+19, "conduction_bottom_at": "Γ", "distance_to_the_next_conduction_band_eV": 0.17, "hole_mass_mₑ": 2.2, "hole_masses_by_direction_mₑ": {"in the ab plane": 1.9, "along c": 3.2}, "hole_density_of_states_mass_mₑ": 6.4, "effective_density_of_valence_states_at_300_K_per_cm3": 4e+20, "valence_top_at": "zone-boundary point k = (0.5, 0.5, 0)", "distance_to_the_next_valence_band_eV": 0.0}, "structure": {"cell": {"a": 12.128, "c": 14.013}, "sites": [["Ba", "18e", 0.379, 0, 0.25], ["Nd", "6a", 0, 0, 0.25], ["In", "6b", 0, 0, 0], ["S", "36f", 0.0269, 0.1856, 0.3862]], "relaxed_in": "r²SCAN+rVV10", "starting_structure": "a guess, made by putting other elements into another crystal's structure, and relaxing or resizing it with learned potentials"}, "ground_state": {"method": "r²SCAN+rVV10", "program": "our DFT code", "energy_above_hull_meV_per_atom": 0, "magnetic_order_without_4f_moments": "none"}, "run_times": {"this_property": ["Our DFT code, r²SCAN+rVV10 single point with band energies, 6 runs (22 atoms, 3×3×3 k-mesh): from 13 s (bands at 16 k-points) to 84 s (bands at 320 k-points) on 16 vCPUs, summing to 4.4 min.", "BoltzTraP2, band interpolation and Boltzmann transport (22 atoms, 13 bands, 550 irreducible k-points): 15 s on 4 vCPUs (Intel Xeon).", "Together these used 71 vCPU-minutes."]}}